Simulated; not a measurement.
{"series": "Ti clusters on graphene", "what_changes": "the number of atoms", "about": "These values are gathered from the members' own records, and the series may have further members that aren't given here. A pair of members is compared in the methods that have both. The methods disagree on it if two put it in opposite orders, each by more than any stated margin, and it's otherwise too close to tell if one is within that margin. Signs are counted likewise. A percentage is null where the mean size is within the margin. Agreement between methods doesn't show that they're right.", "quantities": [{"quantity": "heaped less flat, for the whole cluster (positive if flat is lower), in eV", "methods_and_checks": ["Slab DFT in our DFT code, on the lowest flat and heaped clusters that a search with learned potentials and DFT found. Each semilocal method relaxed those, and any hybrid's or VASP's values are single points. A positive binding is a gain. One that breaks or much stretches a bond of the slab counts as reacted, and is used only where no other was found, or where most clusters react. A cluster is heaped if an atom sits on top of others, or stands over 1.2 Å above one and clearly further from the slab, so an upright one counts. Any other is called flat, and can be tilted, puckered or even three-dimensional. Either may be a saddle. This method missed our own marks against measurements. In r²SCAN+rVV10, dimers' binding on metals had a median error of 47% (0.09 eV; always guessing the measured median gives 34%), too strong in 6 of 14, with the right sign in 10 of 11 changes over 0.1 eV. Lone atoms' binding, nearly all on metals, had a median error of 26% (0.53 eV; always guessing the measured median gives 15%), too strong in 21 of 26, with the right sign in 48 of 62 changes over 0.1 eV. Whether the flat cluster of six is the lower gave the observed wetting in 50 of 59 pairs, and wrongly said 'wets' in 9 and 'does not wet' in 0, while guessing that metals alone are wetted gets 50. No nitride, silica or passivated face was among these. The search can miss a form's lowest cluster, and the slab, its mesh or a sheet's cell can be too small. A search of twice the effort from another seed, on 25 random pairs whose surface mostly stays intact, ended over 0.1 eV lower for 8 of 129 structures and as much higher for 1 (by at most 1.2 eV, or 11% of that one's binding against free atoms). It found 6 forms that the first hadn't, and missed 3. With a denser mesh (and a metal one layer thicker) or a wider sheet, the binding per atom of 12 clusters of four against free atoms moved by at most 0.09 eV (2%). Heaped less flat moved by at most 0.11 eV (10% of its mean size), but for one case whose new search missed the lowest heap, by 2.0 eV."], "members": [{"member": "2 atoms", "note": "Its own record lists doubts.", "r²SCAN+rVV10": 1.18, "PBEsol": 1.77, "rev-vdW-DF2": 1.32}, {"member": "3 atoms", "note": "Its own record lists doubts.", "r²SCAN+rVV10": 0.85, "PBEsol": 1.22, "rev-vdW-DF2": 0.86}, {"member": "4 atoms", "note": "Its own record lists doubts.", "r²SCAN+rVV10": -0.38, "PBEsol": -0.34, "rev-vdW-DF2": -0.54}, {"member": "5 atoms", "note": "Its own record lists doubts.", "r²SCAN+rVV10": -0.92, "PBEsol": -0.6, "rev-vdW-DF2": -0.67}, {"member": "6 atoms", "note": "Its own record lists doubts.", "r²SCAN+rVV10": -0.93, "PBEsol": -0.95, "rev-vdW-DF2": -0.95}], "agreement": {"margin": 0.05, "all methods": {"on_each_member's_sign": {"agree": 5, "disagree": 0}, "on_each_pair's_order": {"agree": 9, "disagree": 0, "too_close_to_tell": 1}}, "PBEsol against r²SCAN+rVV10": {"on_each_member's_sign": {"agree": 5, "disagree": 0}, "on_each_pair's_order": {"agree": 9, "disagree": 0, "too_close_to_tell": 1}, "mean_difference": 0.26, "mean_absolute_difference_as_percent_of_the_mean_size": 31.5, "mean_absolute_difference_in_changes_between_members_as_percent_of_their_mean_size": 25.9}, "rev-vdW-DF2 against r²SCAN+rVV10": {"on_each_member's_sign": {"agree": 5, "disagree": 0}, "on_each_pair's_order": {"agree": 9, "disagree": 0, "too_close_to_tell": 1}, "mean_difference": 0.044, "mean_absolute_difference_as_percent_of_the_mean_size": 13.6, "mean_absolute_difference_in_changes_between_members_as_percent_of_their_mean_size": 16.4}}}, {"quantity": "binding of the last atom, against a lone adatom, in eV", "methods_and_checks": ["Slab DFT in our DFT code, on the lowest flat and heaped clusters that a search with learned potentials and DFT found. Each semilocal method relaxed those, and any hybrid's or VASP's values are single points. A positive binding is a gain. One that breaks or much stretches a bond of the slab counts as reacted, and is used only where no other was found, or where most clusters react. A cluster is heaped if an atom sits on top of others, or stands over 1.2 Å above one and clearly further from the slab, so an upright one counts. Any other is called flat, and can be tilted, puckered or even three-dimensional. Either may be a saddle. This method missed our own marks against measurements. In r²SCAN+rVV10, dimers' binding on metals had a median error of 47% (0.09 eV; always guessing the measured median gives 34%), too strong in 6 of 14, with the right sign in 10 of 11 changes over 0.1 eV. Lone atoms' binding, nearly all on metals, had a median error of 26% (0.53 eV; always guessing the measured median gives 15%), too strong in 21 of 26, with the right sign in 48 of 62 changes over 0.1 eV. Whether the flat cluster of six is the lower gave the observed wetting in 50 of 59 pairs, and wrongly said 'wets' in 9 and 'does not wet' in 0, while guessing that metals alone are wetted gets 50. No nitride, silica or passivated face was among these. The search can miss a form's lowest cluster, and the slab, its mesh or a sheet's cell can be too small. A search of twice the effort from another seed, on 25 random pairs whose surface mostly stays intact, ended over 0.1 eV lower for 8 of 129 structures and as much higher for 1 (by at most 1.2 eV, or 11% of that one's binding against free atoms). It found 6 forms that the first hadn't, and missed 3. With a denser mesh (and a metal one layer thicker) or a wider sheet, the binding per atom of 12 clusters of four against free atoms moved by at most 0.09 eV (2%). Heaped less flat moved by at most 0.11 eV (10% of its mean size), but for one case whose new search missed the lowest heap, by 2.0 eV."], "members": [{"member": "2 atoms", "note": "Its own record lists doubts.", "r²SCAN+rVV10": 1.5}, {"member": "3 atoms", "note": "Its own record lists doubts.", "r²SCAN+rVV10": 1.86}, {"member": "4 atoms", "note": "Its own record lists doubts.", "r²SCAN+rVV10": 1.8}, {"member": "5 atoms", "note": "Its own record lists doubts.", "r²SCAN+rVV10": 2.03}, {"member": "6 atoms", "note": "Its own record lists doubts.", "r²SCAN+rVV10": 1.89}]}, {"quantity": "energy per atom over the bulk metal, in eV", "methods_and_checks": ["Slab DFT in our DFT code, on the lowest flat and heaped clusters that a search with learned potentials and DFT found. Each semilocal method relaxed those, and any hybrid's or VASP's values are single points. A positive binding is a gain. One that breaks or much stretches a bond of the slab counts as reacted, and is used only where no other was found, or where most clusters react. A cluster is heaped if an atom sits on top of others, or stands over 1.2 Å above one and clearly further from the slab, so an upright one counts. Any other is called flat, and can be tilted, puckered or even three-dimensional. Either may be a saddle. This method missed our own marks against measurements. In r²SCAN+rVV10, dimers' binding on metals had a median error of 47% (0.09 eV; always guessing the measured median gives 34%), too strong in 6 of 14, with the right sign in 10 of 11 changes over 0.1 eV. Lone atoms' binding, nearly all on metals, had a median error of 26% (0.53 eV; always guessing the measured median gives 15%), too strong in 21 of 26, with the right sign in 48 of 62 changes over 0.1 eV. Whether the flat cluster of six is the lower gave the observed wetting in 50 of 59 pairs, and wrongly said 'wets' in 9 and 'does not wet' in 0, while guessing that metals alone are wetted gets 50. No nitride, silica or passivated face was among these. The search can miss a form's lowest cluster, and the slab, its mesh or a sheet's cell can be too small. A search of twice the effort from another seed, on 25 random pairs whose surface mostly stays intact, ended over 0.1 eV lower for 8 of 129 structures and as much higher for 1 (by at most 1.2 eV, or 11% of that one's binding against free atoms). It found 6 forms that the first hadn't, and missed 3. With a denser mesh (and a metal one layer thicker) or a wider sheet, the binding per atom of 12 clusters of four against free atoms moved by at most 0.09 eV (2%). Heaped less flat moved by at most 0.11 eV (10% of its mean size), but for one case whose new search missed the lowest heap, by 2.0 eV."], "members": [{"member": "2 atoms", "note": "Its own record lists doubts.", "r²SCAN+rVV10": 2.65, "PBEsol": 2.68, "rev-vdW-DF2": 2.65}, {"member": "3 atoms", "note": "Its own record lists doubts.", "r²SCAN+rVV10": 2.28, "PBEsol": 2.22, "rev-vdW-DF2": 2.24}, {"member": "4 atoms", "note": "Its own record lists doubts.", "r²SCAN+rVV10": 2.11, "rev-vdW-DF2": 2.05}, {"member": "5 atoms", "note": "Its own record lists doubts.", "r²SCAN+rVV10": 1.97, "PBEsol": 1.95, "rev-vdW-DF2": 1.94}, {"member": "6 atoms", "note": "Its own record lists doubts.", "r²SCAN+rVV10": 1.89, "PBEsol": 1.84, "rev-vdW-DF2": 1.83}]}]}